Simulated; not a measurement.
{"series": "Adsorption of the methylsilanes on Ru(0001), with a quarter layer of O in hcp hollows (2×2)", "what_changes": "the number of methyl groups", "about": "These values are gathered from the members' own records, and the series may have further members that aren't given here. A pair of members is compared in the methods that have both. The methods disagree on it if two put it in opposite orders, each by more than any stated margin, and it's otherwise too close to tell if one is within that margin. Signs are counted likewise. A percentage is null where the mean size is within the margin. Agreement between methods doesn't show that they're right.", "quantities": [{"quantity": "adsorption energy, in eV", "methods_and_checks": ["Plane-wave PAW DFT, with one adsorbate in a periodic slab's cell. A learned potential proposed the poses, r²SCAN+rVV10 relaxed the best, and the other functionals took its lowest structure, which they relaxed again on metals and left as it was elsewhere, so another form may be lower in them. Each value is for the lowest structure found in which the adsorbate stays whole, counted from the clean slab and the free adsorbate, and is negative for binding. A member that reacted in every start, or in effect in its lowest structure, is missing. Reactions weren't searched for and no barrier was calculated, so a member with no remark on a lower product may be only metastable too. Members can also differ in their cell, as each one's coverage shows, and unlike surfaces in their slab's thickness and in how fully they're ended."], "members": [{"member": "SiHMe3", "note": "1.0 per nm²; H bonded to the surface's Ru at 1.74 Å; the search also met a lower product of a reaction, at -2.08 eV in r²SCAN+rVV10; its class is unchecked against measurements", "r²SCAN+rVV10": -1.37, "rev-vdW-DF2": -1.2, "vdW-DF2": -0.95}, {"member": "SiMe4", "note": "1.0 per nm²; H bonded to the surface's Ru at 2.00 Å; its class is unchecked against measurements", "r²SCAN+rVV10": -0.82, "rev-vdW-DF2": -0.65, "vdW-DF2": -0.5}], "agreement": {"margin": 0.05, "all methods": {"on_each_member's_sign": {"agree": 2, "disagree": 0}, "on_each_pair's_order": {"agree": 1, "disagree": 0}}, "rev-vdW-DF2 against r²SCAN+rVV10": {"on_each_member's_sign": {"agree": 2, "disagree": 0}, "on_each_pair's_order": {"agree": 1, "disagree": 0}, "mean_difference": 0.17, "mean_absolute_difference_as_percent_of_the_mean_size": 15.5, "mean_absolute_difference_in_changes_between_members_as_percent_of_their_mean_size": 0.0}, "vdW-DF2 against r²SCAN+rVV10": {"on_each_member's_sign": {"agree": 2, "disagree": 0}, "on_each_pair's_order": {"agree": 1, "disagree": 0}, "mean_difference": 0.37, "mean_absolute_difference_as_percent_of_the_mean_size": 33.8, "mean_absolute_difference_in_changes_between_members_as_percent_of_their_mean_size": 18.2}}}]}